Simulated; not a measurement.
{"material": "amorphous Ge₂₉Ga₆Te₆₅", "family": "chalcogenide glasses", "design": {"Ge": 29, "As": 0, "Sb": 0, "Si": 0, "Ga": 6, "chalcogens": {"Te": 100}}, "nominal_atomic_percent": {"Ge": 29, "Ga": 6, "Te": 65.0}, "method": "One small cell of this glass, which a learned potential quenched from the melt. r²SCAN-D3 in the DFT code relaxed the atoms without spin, in a cell whose volume the potential had set, and HSE06 was run on the result. A gap lies between a cell's highest filled and lowest empty levels at Γ. The gap without tail states leaves about four orbitals per hundred atoms out of each band. The formation energy is from the elements' crystals, with no correction. The quench is many orders of magnitude faster than any real melt's, and the glass has no hydrogen or pores, so a deposited film may be denser or lighter. This composition may crystallise or unmix when it is really melted. In tests r²SCAN-D3 lowered the potential's resting cells by 20 to 75 meV/atom, so the potential's structures are approximate.", "check_against_measurements": "None of these values has been checked against measurements.", "atoms_in_the_cell": {"Ga": 4, "Ge": 23, "Te": 51}, "shows_crystalline_order": false, "formation_energy_ev_per_atom": 0.018, "r2scan_gap_ev": 0.204, "r2scan_gap_without_tail_states_ev": 0.793, "hse06_gap_ev": 0.359, "hse06_gap_without_tail_states_ev": 1.081, "relaxation": {"converged": true, "steps": 8, "energy_change_ev": -1.999, "largest_force_left_ev_per_angstrom": 0.052}, "structure_from_the_learned_potential": {"cubic_cell_side_angstrom": 13.836, "positions_angstrom": {"Ga": [[4.922, 4.942, 0.723], [7.811, 8.851, 11.639], [5.763, 8.008, 0.868], [13.513, 10.299, 4.774]], "Ge": [[11.563, 4.332, 5.532], [11.634, 8.988, 12.851], [10.708, 4.219, 7.916], [10.937, 12.428, 8.034], [12.608, 3.559, 11.878], [7.332, 12.933, 11.484], [1.802, 8.022, 13.776], [10.854, 12.273, 1.458], [11.831, 2.69, 9.608], [2.146, 3.325, 10.025], [7.605, 0.333, 0.115], [3.261, 13.469, 5.307], [4.096, 1.887, 12.748], [8.27, 1.554, 8.745], [7.459, 8.937, 6.0], [0.412, 1.919, 3.433], [13.51, 7.996, 3.742], [2.311, 10.438, 7.489], [11.257, 3.841, 1.692], [5.656, 8.567, 8.679], [13.813, 6.632, 10.093], [0.459, 1.13, 6.969], [10.121, 9.338, 3.992]], "Te": [[12.22, 1.687, 5.12], [7.576, 9.883, 3.586], [5.966, 10.678, 11.564], [6.936, 10.708, 7.827], [2.912, 12.968, 7.858], [4.988, 13.674, 0.214], [11.402, 7.843, 2.213], [1.822, 11.694, 3.848], [2.589, 10.579, 13.828], [4.415, 3.891, 8.927], [13.272, 1.32, 13.106], [12.648, 11.342, 13.665], [13.798, 4.17, 2.173], [8.403, 1.16, 2.678], [5.363, 7.282, 6.368], [10.961, 1.193, 0.987], [1.93, 6.843, 8.342], [9.324, 0.318, 6.739], [0.473, 3.65, 8.017], [12.847, 0.208, 9.175], [8.256, 7.865, 0.153], [0.088, 8.939, 11.374], [0.665, 13.593, 1.984], [4.205, 6.921, 12.819], [9.878, 12.432, 10.69], [6.028, 1.94, 3.957], [8.452, 11.607, 0.691], [8.086, 4.013, 7.907], [6.134, 0.249, 9.404], [9.921, 8.112, 6.31], [2.189, 0.976, 11.178], [10.912, 5.051, 13.224], [2.58, 2.167, 4.913], [11.262, 6.403, 9.302], [7.016, 6.894, 10.127], [3.045, 3.198, 0.901], [5.472, 6.316, 2.832], [1.93, 7.394, 2.575], [9.632, 1.765, 10.966], [4.846, 10.347, 1.553], [5.722, 13.13, 4.595], [3.519, 9.512, 5.356], [5.863, 3.386, 11.417], [13.538, 10.167, 7.376], [11.329, 11.743, 4.171], [7.176, 3.73, 0.077], [10.122, 9.597, 10.488], [13.531, 6.106, 5.582], [1.078, 4.955, 11.935], [9.737, 4.652, 3.682], [3.194, 9.07, 9.659]]}}, "structure_relaxed_by_dft": {"cubic_cell_side_angstrom": 13.836, "positions_angstrom": {"Ga": [[4.891, 4.881, 0.828], [7.922, 8.851, 11.814], [5.818, 7.962, 1.062], [13.638, 10.478, 4.825]], "Ge": [[11.482, 4.452, 5.376], [11.53, 8.935, 13.001], [10.653, 4.079, 7.823], [10.728, 12.236, 8.252], [12.625, 3.438, 11.757], [7.228, 13.082, 11.506], [2.064, 8.324, 13.763], [10.953, 12.312, 1.355], [11.801, 2.496, 9.499], [2.242, 3.089, 9.744], [7.541, 0.499, 0.294], [3.245, 13.593, 5.259], [4.187, 1.838, 12.744], [8.247, 1.508, 8.713], [7.443, 9.063, 6.186], [0.382, 2.011, 3.435], [13.413, 8.224, 3.694], [2.468, 10.567, 7.462], [11.245, 3.813, 1.605], [5.828, 8.066, 8.764], [13.832, 6.519, 9.991], [0.293, 0.745, 6.921], [10.04, 9.574, 4.103]], "Te": [[12.13, 1.854, 5.023], [7.532, 10.193, 3.795], [6.05, 10.659, 11.54], [6.773, 10.45, 8.366], [2.885, 13.181, 7.841], [4.908, 13.677, 0.38], [11.224, 8.155, 2.268], [1.955, 11.715, 3.768], [2.821, 10.813, 13.75], [4.363, 3.687, 8.537], [13.25, 1.257, 13.054], [12.732, 11.286, 13.645], [13.75, 4.207, 2.115], [8.301, 0.927, 2.979], [5.824, 6.965, 6.426], [10.777, 1.243, 0.709], [1.877, 6.952, 8.11], [9.333, 0.162, 6.806], [0.405, 3.316, 7.933], [12.768, 0.01, 9.156], [8.309, 7.793, 0.324], [0.205, 8.637, 11.702], [0.555, 13.718, 2.03], [4.239, 7.024, 12.865], [9.898, 12.506, 10.886], [5.94, 2.168, 3.75], [8.568, 11.605, 0.699], [8.026, 3.951, 7.794], [6.116, 0.151, 9.229], [10.007, 8.402, 6.403], [2.275, 0.883, 11.157], [11.005, 5.049, 13.083], [2.614, 2.279, 4.829], [11.203, 6.198, 9.399], [7.085, 6.692, 10.513], [2.83, 3.339, 0.54], [5.338, 6.23, 2.98], [1.663, 7.379, 2.333], [9.554, 1.766, 10.971], [4.92, 10.362, 1.652], [5.752, 13.38, 4.623], [3.643, 9.817, 5.286], [5.908, 3.314, 11.409], [13.682, 10.437, 7.448], [11.421, 11.878, 4.134], [7.106, 3.72, 0.097], [10.187, 9.591, 10.614], [13.4, 6.31, 5.564], [1.168, 4.744, 11.677], [9.635, 4.663, 3.499], [3.261, 8.903, 9.538]]}}, "run_times": ["a learned potential's quench at 0.5 K/ps in LAMMPS, 4 melts to a run, 4 runs (400 atoms): 5,839 to 6,432 s each on 4 vCPUs (AMD EPYC).", "a learned potential's quench of 6 small cells in LAMMPS (78 atoms): 240 s on 4 vCPUs (AMD EPYC).", "r²SCAN-D3 relaxation, 6 runs (78 to 81 atoms): 113 to 669 s each on 16 vCPUs (AMD EPYC, Intel Xeon).", "r²SCAN-D3 single point, 6 runs (78 to 81 atoms): 10 to 20 s each on 16 vCPUs (AMD EPYC, Intel Xeon).", "HSE06 single point, 6 runs (78 to 81 atoms): 32 to 64 s each on 16 vCPUs (AMD EPYC, Intel Xeon)."]}